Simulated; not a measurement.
{"material": "amorphous Si₄₈Y₄₅Ti₇ oxynitride with 15% N", "family": "silicate, aluminate and oxynitride glasses", "design": {"Al": 0, "Mg": 0, "Sr": 0, "La": 0, "Y": 45, "Sc": 0, "Ta": 0, "Ti": 7, "nitrogen": 15}, "nominal_atomic_percent": {"Si": 18.11, "Y": 16.97, "Ti": 2.64, "O": 52.94, "N": 9.34}, "method": "One small cell of this glass, which a learned potential quenched from the melt. r²SCAN in the DFT code relaxed the atoms without spin, in a cell whose volume the potential had set, and HSE06 was run on the result. A gap lies between a cell's highest filled and lowest empty levels at Γ, so tail and defect states count. The formation energy is from the elements' crystals and O₂ and N₂ molecules, with no correction. The quench is many orders of magnitude faster than any real melt's, and the glass has no hydrogen or pores, so a deposited film may be denser or lighter. This composition may crystallise, unmix or lose nitrogen when it is really melted.", "check_against_measurements": "None of these values has been checked against measurements.", "atoms_in_the_cell": {"N": 7, "O": 41, "Si": 14, "Ti": 2, "Y": 13}, "shows_crystalline_order": false, "formation_energy_ev_per_atom": -3.057, "r2scan_gap_ev": 3.104, "hse06_gap_ev": 4.21, "relaxation": {"converged": true, "steps": 9, "energy_change_ev": -0.142, "largest_force_left_ev_per_angstrom": 0.059}, "structure_from_the_learned_potential": {"cubic_cell_side_angstrom": 10.086, "positions_angstrom": {"N": [[4.763, 3.69, 8.606], [4.678, 8.52, 10.061], [9.893, 1.723, 0.326], [3.25, 6.122, 9.046], [8.918, 4.451, 0.416], [1.646, 8.824, 5.954], [2.485, 1.882, 4.508]], "O": [[8.851, 7.337, 0.101], [7.232, 0.1, 5.49], [6.802, 9.914, 0.854], [5.392, 8.412, 2.749], [4.952, 1.155, 9.49], [8.975, 1.111, 3.741], [4.753, 3.123, 1.323], [3.602, 6.836, 1.854], [7.727, 6.242, 2.26], [6.639, 9.466, 8.389], [1.715, 0.809, 7.86], [2.095, 8.431, 9.493], [7.082, 2.206, 2.274], [5.483, 6.0, 7.461], [8.044, 2.6, 5.809], [0.407, 9.34, 1.43], [3.986, 8.439, 7.483], [8.624, 8.472, 3.567], [7.508, 4.26, 7.806], [2.97, 9.358, 1.836], [0.241, 3.416, 7.813], [4.502, 2.035, 6.227], [1.252, 3.284, 2.425], [2.737, 2.655, 10.014], [7.927, 1.692, 8.698], [6.742, 5.903, 9.849], [5.086, 1.542, 3.576], [7.89, 6.784, 7.496], [9.866, 0.523, 5.997], [3.193, 4.766, 6.654], [1.128, 6.257, 0.855], [3.716, 7.236, 5.182], [5.719, 4.205, 3.514], [2.912, 4.733, 3.582], [9.284, 5.918, 4.415], [0.542, 6.045, 6.917], [4.168, 9.785, 5.204], [6.835, 6.938, 4.679], [9.936, 9.04, 8.121], [1.318, 7.603, 3.374], [0.957, 3.901, 5.091]], "Si": [[4.1, 5.133, 7.957], [0.805, 9.804, 7.052], [5.751, 9.779, 9.699], [6.916, 5.711, 8.241], [8.145, 5.968, 0.67], [3.536, 7.785, 8.983], [4.359, 2.674, 9.848], [1.972, 3.373, 3.886], [4.027, 1.319, 4.856], [8.494, 1.143, 5.328], [4.251, 8.349, 1.63], [8.195, 6.897, 3.724], [3.305, 8.612, 5.961], [5.684, 2.857, 2.687]], "Ti": [[9.188, 2.982, 9.213], [1.543, 7.866, 1.607]], "Y": [[2.18, 2.824, 6.86], [8.692, 9.851, 9.774], [1.794, 0.638, 0.123], [9.186, 2.924, 2.12], [6.918, 10.003, 3.076], [1.667, 6.18, 5.108], [6.336, 2.369, 7.407], [9.129, 4.63, 6.236], [4.96, 6.201, 3.669], [6.502, 8.221, 6.565], [0.548, 9.597, 3.875], [0.447, 6.899, 8.809], [2.628, 4.768, 1.169]]}}, "structure_relaxed_by_dft": {"cubic_cell_side_angstrom": 10.086, "positions_angstrom": {"N": [[4.751, 3.665, 8.609], [4.713, 8.469, 10.048], [9.869, 1.719, 0.296], [3.226, 6.111, 9.042], [8.91, 4.46, 0.394], [1.643, 8.819, 5.962], [2.48, 1.875, 4.498]], "O": [[8.836, 7.347, 0.103], [7.262, 0.067, 5.475], [6.782, 9.931, 0.825], [5.447, 8.394, 2.734], [4.889, 1.142, 9.534], [8.989, 1.102, 3.754], [4.796, 3.147, 1.334], [3.62, 6.824, 1.86], [7.699, 6.227, 2.262], [6.566, 9.517, 8.339], [1.75, 0.801, 7.861], [2.11, 8.449, 9.503], [7.103, 2.181, 2.282], [5.462, 5.98, 7.476], [8.03, 2.59, 5.794], [0.485, 9.37, 1.498], [3.984, 8.427, 7.48], [8.634, 8.459, 3.528], [7.522, 4.261, 7.828], [3.036, 9.352, 1.831], [0.214, 3.372, 7.787], [4.498, 2.033, 6.198], [1.249, 3.293, 2.424], [2.738, 2.676, 10.081], [7.905, 1.682, 8.679], [6.73, 5.894, 9.85], [5.09, 1.52, 3.559], [7.84, 6.791, 7.488], [9.881, 0.55, 6.021], [3.173, 4.769, 6.661], [1.116, 6.301, 0.906], [3.731, 7.235, 5.193], [5.761, 4.177, 3.549], [2.928, 4.725, 3.574], [9.298, 5.93, 4.39], [0.51, 6.042, 6.934], [4.164, 9.777, 5.187], [6.837, 6.948, 4.67], [9.947, 9.059, 8.139], [1.351, 7.623, 3.397], [0.97, 3.902, 5.087]], "Si": [[4.084, 5.115, 7.966], [0.816, 9.815, 7.068], [5.719, 9.783, 9.687], [6.898, 5.705, 8.251], [8.132, 5.98, 0.669], [3.526, 7.774, 8.99], [4.355, 2.676, 9.884], [1.972, 3.376, 3.874], [4.032, 1.312, 4.837], [8.499, 1.135, 5.333], [4.293, 8.32, 1.623], [8.192, 6.889, 3.708], [3.306, 8.611, 5.957], [5.706, 2.848, 2.695]], "Ti": [[9.148, 3.002, 9.168], [1.596, 7.895, 1.654]], "Y": [[2.18, 2.816, 6.826], [8.652, 9.904, 9.732], [1.794, 0.657, 0.111], [9.196, 2.934, 2.065], [6.943, 10.02, 3.055], [1.659, 6.168, 5.154], [6.323, 2.376, 7.392], [9.12, 4.637, 6.242], [4.971, 6.171, 3.675], [6.463, 8.205, 6.564], [0.539, 9.595, 3.894], [0.46, 6.93, 8.843], [2.585, 4.808, 1.168]]}}, "run_times": ["a learned potential's quench at 7 K/ps in LAMMPS, 4 melts to a run, 4 runs (398 to 400 atoms): 2,670 to 4,145 s each on 4 vCPUs (AMD EPYC, Intel Xeon).", "a learned potential's quench of 6 small cells in LAMMPS (82 atoms): 272 s on 4 vCPUs (AMD EPYC).", "r²SCAN relaxation, 6 runs (77 to 82 atoms): 22 to 82 s each on 16 vCPUs (AMD EPYC, Intel Xeon).", "r²SCAN single point, 6 runs (77 to 82 atoms): 9 to 19 s each on 16 vCPUs (AMD EPYC, Intel Xeon).", "HSE06 single point, 6 runs (77 to 82 atoms): 22 to 34 s each on 16 vCPUs (AMD EPYC, Intel Xeon)."]}